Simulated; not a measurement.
{"formula": "TiMn2B2", "space_group": "I4/mmm", "property": "altermagnetism and spin splitting", "method": {"name": "r²SCAN", "program": "dft", "known_error": "Its classing of a given order agreed with a second analysis for all 137 antiferromagnets in our tests, so it is as sure as the calculated order and structure."}, "notes": ["In the calculated order, spins are opposed in all of the Mn–Mn pairs at 2.37 Å and in none at 3.35 Å. The real crystal's pattern can be another.", "The remaining notes are on the crystal's structure and ground state.", "r²SCAN can give a metal moments that are too large, or that the real one lacks, and can choose the wrong order."], "structure": {"cell": {"a": 3.354, "c": 8.957}, "sites": [["Ti", "2a", 0, 0, 0], ["Mn", "4d", 0, 0.5, 0.25], ["B", "4e", 0, 0, 0.4035]], "relaxed_in": "r²SCAN", "starting_structure": "a guess, made by putting other elements into a known structure and scaling its cell"}, "values": {"is_altermagnet": false, "largest_spin_moment_within_a_sphere_μB": 2.05}, "ground_state": {"method": "r²SCAN", "program": "dft", "energy_above_hull_meV_per_atom": 213, "magnetic_order": "antiferromagnetic"}, "notes_on_the_results": {"notes": ["It isn't an altermagnet, since an inversion takes one spin's atoms to the other's, which makes the two spins' bands the same at every k-point. None of the orders that were searched is one."]}}